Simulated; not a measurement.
{"material": "P6₃/mmc MnTe(10-10) on I4/mcm BaTe₂(112)", "family": "junctions of semiconductors and insulators", "design": {"substrate": "BaTe2", "film": "MnTe", "fit": 1}, "method": "One abrupt interface between two stoichiometric slabs in vacuum, at 0 K, with the film strained to the substrate. Indices are on the axes of each space group's standard setting. Each crystal was relaxed beforehand in r²SCAN+rVV10 in VASP. The learned potential PET-MAD ranked its faces and endings, and with D3 chose the arrangement, and but for magnetic metals and some other magnets set the film's thinning and inner displacements and each slab's far face, which DFT holds as they are. r²SCAN+rVV10 in our DFT code (PAW, 480 eV, dipole correction) relaxed up to 6 Å on each side of the interface, and the same atoms of each slab alone, for up to three pairs of endings. The values are those of the pair with the highest work of separation less the cost of its two cuts, which is the potential's less what the bare slabs gain in DFT. Band edges are those of the unstrained bulk crystals in HSE06, plus any spin–orbit shift from r²SCAN in VASP, lined up by the atoms' potentials in each slab's middle, and followed to the interface along any field there.", "check_against_measurements": {"summary": "The valence offsets were compared with published measurements on 103 pairs, whatever face was measured, and the conduction offsets on 40, many of them derived from measured gaps. They were 0.91 and 0.93 eV off (root mean square). Half of the valence offsets were within 0.38 eV, but 19 missed by over 1 eV, and the worst by 3.9 eV. Sorted afterwards, those with a face that is said to be made neutral by a partly filled plane, or with a warning of a field, did no better than predicting no change, and those with a gap of over 6 eV were about 1.2 eV off. The work and the dipole are unchecked. About a fifth of the library was added after this comparison: most of its magnets, ordered alloys and semimetals, every crystal of over 24 atoms, and those with Pr, Nd or a noble gas.", "properties": {"valence offset": {"bar": "missed, with a mean error in a change of 0.92 eV, against a bar of 0.35 and 1.76 for predicting no change", "least_change_taken_as_resolved": "0.95 eV"}, "conduction offset": {"bar": "missed, with a mean error in a change of 0.70 eV, against a bar of 0.35 and 1.42 for predicting no change", "least_change_taken_as_resolved": "0.95 eV"}}}, "warnings": ["HSE06 can miss a magnet's gap by over 1 eV. It makes those of iron(III)'s and chromium(III)'s oxides too wide, and those of manganese(II)'s compounds too narrow.", "Nothing tests how far the two crystals would react in time, or whether this interface could be grown. Other faces, endings or oxygen contents can give very different values."], "caution": "Some of these results are doubtful; see the notes after them.", "substrate": {"formula": "BaTe2", "space_group": "I4/mcm", "lattice_lengths_A": [7.206, 7.206, 8.941], "face": "(112)", "cells_in_the_ending": 1, "outer_planes_before_relaxing": "Te, Ba₂Te₂ at 0.9 Å, Te at 1.8 Å", "on_the_relaxed_bare_face": "each element's outermost atom lies at a depth of 0.0 Å for Te and 1.0 Å for Ba", "hse06_gap_eV": 1.08, "r2scan_rvv10_gap_without_spin_orbit_coupling_eV": 0.75, "spin_orbit_coupling_included": true, "bare_ionisation_energy_eV": 4.09, "bare_electron_affinity_eV": 3.01}, "film": {"formula": "MnTe", "space_group": "P6_3/mmc", "lattice_lengths_A": [4.113, 4.113, 6.571], "face": "(10-10)", "cells_in_the_ending": 1, "outer_planes_before_relaxing": "Te, Mn₂ at 1.2 Å, Te at 2.4 Å", "on_the_relaxed_bare_face": "each element's outermost atom lies at a depth of 0.0 Å for Te and 1.3 Å for Mn", "space_group_note": "The group is that without the spins. The cell was relaxed in a magnetic order of lower symmetry.", "note": "The lattice lengths are the unstrained crystal's, and the bare levels the strained film's.", "hse06_gap_eV": 1.07, "r2scan_rvv10_gap_without_spin_orbit_coupling_eV": 0.75, "spin_orbit_coupling_included": true, "bare_ionisation_energy_eV": 5.21, "bare_electron_affinity_eV": 4.14}, "fit": "5 cells of MnTe(10-10) on 2 of BaTe₂(112), with [0001] along [11-1], in 138.2 Å² and 224 atoms; the film is strained by +3.1% and −0.9% in the plane and −0.7% along its normal", "values": {"valence_offset_eV": 0.11, "conduction_offset_eV": 0.1, "work_of_separation_J_per_m2": 0.62, "shortest_distance_across_A": 3.01, "interface_dipole_eV": 1.22, "alignment": "between types I and II, as the two conduction edges are nearly level"}, "standard_errors": {}, "definitions": {"valence_offset_eV": "The film's valence edge less the substrate's.", "conduction_offset_eV": "The film's conduction edge less the substrate's.", "work_of_separation_J_per_m2": "The energy to part the interface into two relaxed slabs, with the film still strained.", "shortest_distance_across_A": "The shortest distance between an atom of the substrate and one of the film.", "interface_dipole_eV": "How far joining raises the film's levels against the substrate's, from where a common vacuum level puts them."}, "search": ["the learned potential PET-MAD, with D3's dispersion, relaxed 32 placings, and has a work of separation of 0.63 J/m² for this one", "BaTe₂ ends, before relaxing and in one cell of its face, in Te, Ba₂Te₂ at 0.9 Å, Te at 1.8 Å", "MnTe ends, before relaxing and in one cell of its face, in Te, Mn₂ at 1.2 Å, Te at 2.4 Å", "the potential has no spin, and was given Mg in place of Mn"], "other_endings": [], "bonding": "shortest distance across 3.01 Å (Mn–Te, the film's atom first); contacts within 1.17 times their covalent radii and 0.7 Å of both atoms' shortest: Mn–Te 2.9 per nm² at 3.01–3.06 Å, Te–Ba 4.3 per nm² at 3.34–3.69 Å", "magnetism": ["bulk MnTe is antiferromagnetic, with 4.3 µB on Mn, which came lowest from 6 collinear starts in VASP's r²SCAN before it was relaxed, by 33 meV for each magnetic atom; longer and non-collinear orders weren't tried, and the real crystal's may differ", "in our DFT code's spheres, which differ from VASP's, its magnetic atoms nearest the interface have 4.3 to 4.4 µB on Mn, against 4.4 µB on Mn at the bare face; inside the slab they have 4.4 µB on Mn", "MnTe's cells are counted as magnetic ones, and its slab's moments needn't cancel", "MnTe's spin–orbit shifts are for one arbitrary direction of its spins", "with spins started as in the bulk, the joined cell has 0.0 µB, and its parts 0.0"], "moments_of_the_structures_atoms_bohr_magnetons": [0.0, -0.0, -0.0, 0.0, 0.0, 0.0, 0.0, -0.0, -0.0, -0.0, -0.0, -0.0, -0.0, -0.0, -0.0, -0.0, -0.0, 0.0, -0.0, 0.0, 0.0, -0.0, -0.0, -0.0, -0.0, -0.0, -0.0, 0.0, 0.0, 0.0, -0.0, 0.0, 0.0, -0.0, 0.0, -0.0, -0.01, -0.0, -0.0, 0.0, 0.0, 0.01, 0.0, -0.0, -0.0, 0.0, 0.0, 0.0, 0.0, -0.0, -0.0, -0.0, -0.0, -0.0, -0.0, -0.0, -0.0, 0.0, 0.0, 0.0, 0.0, -0.0, -0.0, -0.0, -0.0, 0.0, -0.0, -0.0, -0.0, 0.0, 0.0, 0.0, 0.0, 0.0, 0.0, 0.0, -0.0, -0.0, -0.01, -0.0, -0.0, -0.0, -0.0, 0.01, 0.0, 4.41, -4.42, 0.0, -0.0, 4.4, -4.4, 0.0, 0.0, 4.37, -4.37, 0.0, 0.0, 4.37, -4.37, -0.0, 0.0, 4.37, -4.37, -0.0, -0.0, 4.37, -4.38, -0.0, -0.0, 4.4, -4.39, 0.01, 0.0, 4.41, -4.42, 0.0, -0.0, 4.4, -4.4, 0.0, 0.0, 4.37, -4.37, -0.0, 0.0, 4.37, -4.37, -0.0, -0.0, 4.37, -4.37, -0.0, 0.0, 4.34, -4.35, 0.0, -0.0, 4.39, -4.33, -0.0, 0.0, 4.41, -4.42, 0.0, -0.0, 4.4, -4.4, 0.0, 0.0, 4.37, -4.37, -0.0, 0.0, 4.37, -4.37, -0.0, -0.0, 4.37, -4.37, -0.0, -0.0, 4.35, -4.35, -0.0, -0.0, 4.32, -4.33, -0.0, 0.0, 4.41, -4.42, 0.0, -0.0, 4.4, -4.4, 0.0, 0.0, 4.37, -4.37, 0.0, 0.0, 4.37, -4.37, -0.0, -0.0, 4.37, -4.37, -0.0, 0.0, 4.37, -4.38, 0.0, -0.0, 4.39, -4.33, 0.01, 0.0, 4.41, -4.42, 0.0, -0.0, 4.4, -4.4, 0.0, 0.0, 4.37, -4.37, -0.0, 0.0, 4.37, -4.37, -0.0, -0.0, 4.37, -4.37, -0.0, -0.0, 4.37, -4.37, 0.0, -0.0, 4.4, -4.39, 0.0], "structure": {"cell_A": [[6.779, 0.0, 0.0], [0.0, 20.382, 0.0], [0.0, 0.0, 61.44]], "symbols": "Te Ba Ba Te Te Te Te Ba Ba Te Te Te Te Ba Ba Te Te Te Te Ba Ba Te Te Te Te Ba Ba Te Te Te Te Ba Ba Te Te Te Te Ba Ba Te Te Te Te Ba Ba Te Te Te Te Ba Ba Te Te Te Te Ba Ba Te Te Te Te Ba Ba Te Te Te Te Ba Ba Te Te Te Te Ba Ba Te Te Te Te Ba Ba Te Te Te Te Mn Mn Te Te Mn Mn Te Te Mn Mn Te Te Mn Mn Te Te Mn Mn Te Te Mn Mn Te Te Mn Mn Te Te Mn Mn Te Te Mn Mn Te Te Mn Mn Te Te Mn Mn Te Te Mn Mn Te Te Mn Mn Te Te Mn Mn Te Te Mn Mn Te Te Mn Mn Te Te Mn Mn Te Te Mn Mn Te Te Mn Mn Te Te Mn Mn Te Te Mn Mn Te Te Mn Mn Te Te Mn Mn Te Te Mn Mn Te Te Mn Mn Te Te Mn Mn Te Te Mn Mn Te Te Mn Mn Te Te Mn Mn Te Te Mn Mn Te Te Mn Mn Te Te Mn Mn Te Te Mn Mn Te Te Mn Mn Te Te Mn Mn Te", "substrate_atoms": 84, "positions_from_the_learned_potential_A": [[5.68, 7.64, 6.65], [1.09, 20.33, 7.73], [1.09, 5.15, 7.72], [4.52, 1.15, 7.58], [4.52, 3.95, 7.58], [3.59, 7.65, 8.48], [1.75, 2.55, 10.03], [4.12, 5.08, 10.97], [4.13, 0.02, 10.97], [0.75, 6.25, 11.0], [0.75, 9.03, 11.0], [6.46, 2.55, 11.9], [4.73, 7.64, 13.42], [0.29, 0.0, 14.34], [0.29, 5.1, 14.34], [3.68, 1.15, 14.34], [3.68, 3.94, 14.34], [2.63, 7.64, 15.26], [0.9, 2.55, 16.78], [3.24, 5.1, 17.7], [3.24, 0.0, 17.7], [6.63, 6.25, 17.7], [6.63, 9.04, 17.7], [5.58, 2.55, 18.62], [3.85, 7.64, 20.14], [6.19, 0.0, 21.06], [6.19, 5.1, 21.06], [2.8, 1.15, 21.06], [2.8, 3.94, 21.06], [1.75, 7.64, 21.98], [0.02, 2.55, 23.5], [2.37, 5.08, 24.45], [2.37, 0.01, 24.46], [5.77, 6.3, 24.32], [5.78, 9.07, 24.45], [4.72, 2.55, 25.37], [2.97, 7.69, 26.91], [5.45, 20.25, 27.59], [5.44, 5.21, 27.59], [2.0, 1.14, 27.81], [2.0, 3.93, 27.8], [0.9, 7.77, 28.84], [5.68, 17.84, 6.65], [1.09, 10.14, 7.73], [1.09, 15.34, 7.72], [4.52, 11.34, 7.58], [4.52, 14.14, 7.58], [3.59, 17.84, 8.48], [1.75, 12.74, 10.03], [4.12, 15.27, 10.97], [4.13, 10.21, 10.97], [0.75, 16.44, 11.0], [0.75, 19.22, 11.0], [6.46, 12.74, 11.9], [4.73, 17.83, 13.42], [0.29, 10.19, 14.34], [0.29, 15.29, 14.34], [3.68, 11.34, 14.34], [3.68, 14.14, 14.34], [2.63, 17.83, 15.26], [0.9, 12.74, 16.78], [3.24, 15.29, 17.7], [3.24, 10.19, 17.7], [6.63, 16.44, 17.7], [6.63, 19.23, 17.7], [5.58, 12.74, 18.62], [3.85, 17.83, 20.14], [6.19, 10.19, 21.06], [6.19, 15.29, 21.06], [2.8, 11.34, 21.06], [2.8, 14.14, 21.06], [1.75, 17.83, 21.98], [0.02, 12.74, 23.5], [2.39, 15.36, 24.38], [2.39, 10.11, 24.38], [5.79, 16.4, 24.44], [5.77, 19.17, 24.32], [4.65, 12.74, 25.34], [2.98, 17.77, 26.9], [5.31, 10.25, 27.87], [5.32, 15.21, 27.87], [1.77, 11.28, 29.22], [1.76, 14.19, 29.22], [0.92, 17.69, 28.82], [1.79, 16.81, 54.79], [0.28, 14.77, 53.4], [3.3, 14.77, 53.4], [5.18, 16.81, 52.38], [1.8, 14.77, 50.95], [0.08, 16.81, 49.82], [3.51, 16.81, 49.82], [5.18, 18.85, 48.58], [1.79, 16.81, 47.4], [0.1, 14.77, 46.22], [3.49, 14.77, 46.22], [5.18, 16.81, 45.04], [1.79, 14.77, 43.86], [0.1, 16.81, 42.68], [3.49, 16.81, 42.68], [5.18, 18.85, 41.5], [1.79, 16.81, 40.33], [0.1, 14.77, 39.15], [3.49, 14.77, 39.15], [5.18, 16.81, 37.97], [1.79, 14.77, 36.79], [0.1, 16.74, 35.53], [3.49, 16.77, 35.54], [5.21, 18.84, 34.4], [1.76, 16.79, 33.04], [0.04, 14.72, 31.77], [3.41, 14.67, 31.77], [5.03, 16.86, 30.73], [1.79, 0.5, 54.79], [0.28, 18.85, 53.4], [3.3, 18.85, 53.4], [5.18, 0.5, 52.38], [1.8, 18.85, 50.95], [0.08, 0.51, 49.82], [3.51, 0.5, 49.82], [5.18, 2.54, 48.58], [1.79, 0.5, 47.4], [0.1, 18.85, 46.22], [3.49, 18.85, 46.22], [5.18, 0.5, 45.04], [1.79, 18.85, 43.86], [0.1, 0.5, 42.68], [3.49, 0.5, 42.68], [5.18, 2.54, 41.5], [1.79, 0.5, 40.33], [0.1, 18.85, 39.15], [3.49, 18.85, 39.15], [5.18, 0.5, 37.97], [1.79, 18.85, 36.79], [0.11, 0.48, 35.6], [3.48, 0.47, 35.59], [5.18, 2.54, 34.48], [1.78, 0.5, 33.05], [0.06, 18.8, 31.86], [3.58, 18.86, 32.1], [5.16, 0.54, 30.83], [1.79, 4.58, 54.79], [0.28, 2.54, 53.4], [3.3, 2.54, 53.4], [5.18, 4.58, 52.38], [1.8, 2.54, 50.95], [0.08, 4.58, 49.82], [3.51, 4.58, 49.82], [5.18, 6.62, 48.58], [1.79, 4.58, 47.4], [0.1, 2.54, 46.22], [3.49, 2.54, 46.22], [5.18, 4.58, 45.04], [1.79, 2.54, 43.86], [0.1, 4.58, 42.68], [3.49, 4.58, 42.68], [5.18, 6.62, 41.5], [1.79, 4.58, 40.33], [0.1, 2.54, 39.15], [3.49, 2.54, 39.15], [5.18, 4.58, 37.97], [1.79, 2.54, 36.79], [0.11, 4.6, 35.59], [3.49, 4.63, 35.59], [5.22, 6.63, 34.4], [1.78, 4.58, 33.05], [6.74, 2.54, 32.1], [3.58, 2.54, 32.11], [5.16, 4.54, 30.83], [1.79, 8.66, 54.79], [0.28, 6.62, 53.4], [3.3, 6.62, 53.4], [5.18, 8.65, 52.38], [1.8, 6.62, 50.95], [0.08, 8.66, 49.82], [3.51, 8.66, 49.82], [5.18, 10.69, 48.58], [1.79, 8.66, 47.4], [0.1, 6.62, 46.22], [3.49, 6.62, 46.22], [5.18, 8.66, 45.04], [1.79, 6.62, 43.86], [0.1, 8.66, 42.68], [3.49, 8.66, 42.68], [5.18, 10.69, 41.5], [1.79, 8.66, 40.33], [0.1, 6.62, 39.15], [3.49, 6.62, 39.15], [5.18, 8.66, 37.97], [1.79, 6.62, 36.79], [0.1, 8.73, 35.53], [3.49, 8.69, 35.54], [5.16, 10.71, 34.28], [1.76, 8.67, 33.04], [0.08, 6.66, 31.82], [3.59, 6.6, 32.11], [5.02, 8.61, 30.73], [1.79, 12.73, 54.79], [0.28, 10.7, 53.4], [3.3, 10.7, 53.4], [5.18, 12.73, 52.38], [1.8, 10.7, 50.95], [0.08, 12.73, 49.82], [3.51, 12.73, 49.82], [5.18, 14.77, 48.58], [1.79, 12.73, 47.4], [0.1, 10.69, 46.22], [3.49, 10.69, 46.22], [5.18, 12.73, 45.04], [1.79, 10.69, 43.86], [0.1, 12.73, 42.68], [3.49, 12.73, 42.68], [5.18, 14.77, 41.5], [1.79, 12.73, 40.33], [0.1, 10.69, 39.15], [3.49, 10.69, 39.15], [5.18, 12.73, 37.97], [1.79, 10.69, 36.79], [0.06, 12.73, 35.54], [3.48, 12.73, 35.52], [5.16, 14.76, 34.28], [1.73, 12.73, 33.13], [0.04, 10.74, 31.76], [3.41, 10.8, 31.77], [5.15, 12.73, 30.53]], "relaxed_positions_A": [[5.68, 7.64, 6.65], [1.09, 20.33, 7.73], [1.09, 5.15, 7.72], [4.52, 1.15, 7.58], [4.52, 3.95, 7.58], [3.59, 7.65, 8.48], [1.75, 2.55, 10.03], [4.12, 5.08, 10.97], [4.13, 0.02, 10.97], [0.75, 6.25, 11.0], [0.75, 9.03, 11.0], [6.46, 2.55, 11.9], [4.73, 7.64, 13.42], [0.29, 0.0, 14.34], [0.29, 5.1, 14.34], [3.68, 1.15, 14.34], [3.68, 3.94, 14.34], [2.63, 7.64, 15.26], [0.9, 2.55, 16.78], [3.24, 5.1, 17.7], [3.24, 0.0, 17.7], [6.63, 6.25, 17.7], [6.63, 9.04, 17.7], [5.58, 2.55, 18.62], [3.85, 7.64, 20.14], [6.19, 0.0, 21.06], [6.19, 5.1, 21.06], [2.8, 1.15, 21.06], [2.8, 3.94, 21.06], [1.75, 7.64, 21.98], [0.02, 2.55, 23.5], [2.38, 5.08, 24.47], [2.38, 0.01, 24.47], [5.77, 6.31, 24.32], [5.77, 9.09, 24.45], [4.71, 2.55, 25.36], [2.97, 7.7, 26.91], [5.44, 20.27, 27.63], [5.44, 5.19, 27.63], [1.99, 1.14, 27.79], [1.99, 3.94, 27.79], [0.9, 7.77, 28.86], [5.68, 17.84, 6.65], [1.09, 10.14, 7.73], [1.09, 15.34, 7.72], [4.52, 11.34, 7.58], [4.52, 14.14, 7.58], [3.59, 17.84, 8.48], [1.75, 12.74, 10.03], [4.12, 15.27, 10.97], [4.13, 10.21, 10.97], [0.75, 16.44, 11.0], [0.75, 19.22, 11.0], [6.46, 12.74, 11.9], [4.73, 17.83, 13.42], [0.29, 10.19, 14.34], [0.29, 15.29, 14.34], [3.68, 11.34, 14.34], [3.68, 14.14, 14.34], [2.63, 17.83, 15.26], [0.9, 12.74, 16.78], [3.24, 15.29, 17.7], [3.24, 10.19, 17.7], [6.63, 16.44, 17.7], [6.63, 19.23, 17.7], [5.58, 12.74, 18.62], [3.85, 17.83, 20.14], [6.19, 10.19, 21.06], [6.19, 15.29, 21.06], [2.8, 11.34, 21.06], [2.8, 14.14, 21.06], [1.75, 17.83, 21.98], [0.02, 12.74, 23.5], [2.38, 15.37, 24.4], [2.38, 10.1, 24.41], [5.78, 16.38, 24.45], [5.77, 19.17, 24.32], [4.65, 12.74, 25.36], [2.98, 17.77, 26.9], [5.31, 10.24, 27.91], [5.32, 15.23, 27.91], [1.76, 11.28, 29.29], [1.76, 14.19, 29.29], [0.91, 17.69, 28.85], [1.79, 16.81, 54.64], [0.28, 14.77, 53.26], [3.31, 14.77, 53.26], [5.18, 16.81, 52.24], [1.8, 14.77, 50.81], [0.08, 16.81, 49.67], [3.51, 16.81, 49.68], [5.19, 18.85, 48.44], [1.8, 16.81, 47.26], [0.1, 14.77, 46.08], [3.49, 14.77, 46.08], [5.19, 16.81, 44.9], [1.8, 14.77, 43.72], [0.1, 16.81, 42.54], [3.49, 16.81, 42.54], [5.19, 18.85, 41.36], [1.8, 16.81, 40.18], [0.1, 14.77, 39.01], [3.49, 14.77, 39.01], [5.19, 16.81, 37.83], [1.8, 14.77, 36.65], [0.1, 16.74, 35.44], [3.49, 16.76, 35.45], [5.22, 18.84, 34.38], [1.76, 16.8, 33.01], [0.05, 14.71, 31.77], [3.4, 14.67, 31.77], [5.03, 16.87, 30.8], [1.79, 0.5, 54.64], [0.28, 18.85, 53.26], [3.31, 18.85, 53.26], [5.18, 0.5, 52.24], [1.8, 18.85, 50.81], [0.08, 0.51, 49.67], [3.51, 0.51, 49.68], [5.19, 2.54, 48.44], [1.8, 0.5, 47.26], [0.1, 18.85, 46.08], [3.49, 18.85, 46.08], [5.19, 0.5, 44.9], [1.8, 18.85, 43.72], [0.1, 0.5, 42.54], [3.49, 0.5, 42.54], [5.19, 2.54, 41.36], [1.8, 0.5, 40.18], [0.1, 18.85, 39.01], [3.49, 18.85, 39.01], [5.19, 0.5, 37.83], [1.8, 18.85, 36.65], [0.13, 0.48, 35.51], [3.47, 0.47, 35.51], [5.18, 2.54, 34.46], [1.78, 0.51, 33.03], [0.03, 18.8, 31.9], [3.59, 18.86, 32.13], [5.16, 0.54, 30.91], [1.79, 4.58, 54.64], [0.28, 2.54, 53.26], [3.31, 2.54, 53.26], [5.18, 4.58, 52.24], [1.8, 2.54, 50.81], [0.08, 4.58, 49.67], [3.51, 4.58, 49.68], [5.19, 6.62, 48.44], [1.8, 4.58, 47.26], [0.1, 2.54, 46.08], [3.49, 2.54, 46.08], [5.19, 4.58, 44.9], [1.8, 2.54, 43.72], [0.1, 4.58, 42.54], [3.49, 4.58, 42.54], [5.19, 6.62, 41.36], [1.8, 4.58, 40.18], [0.1, 2.54, 39.01], [3.49, 2.54, 39.01], [5.19, 4.58, 37.83], [1.8, 2.54, 36.65], [0.13, 4.61, 35.51], [3.47, 4.62, 35.51], [5.22, 6.63, 34.38], [1.78, 4.58, 33.03], [6.71, 2.54, 32.14], [3.61, 2.54, 32.16], [5.16, 4.54, 30.9], [1.79, 8.66, 54.64], [0.28, 6.62, 53.26], [3.31, 6.62, 53.26], [5.18, 8.66, 52.24], [1.8, 6.62, 50.81], [0.08, 8.66, 49.67], [3.51, 8.66, 49.68], [5.19, 10.7, 48.44], [1.8, 8.66, 47.26], [0.1, 6.62, 46.08], [3.49, 6.62, 46.08], [5.19, 8.66, 44.9], [1.8, 6.62, 43.72], [0.1, 8.66, 42.54], [3.49, 8.66, 42.54], [5.19, 10.7, 41.36], [1.8, 8.66, 40.18], [0.1, 6.62, 39.01], [3.49, 6.62, 39.01], [5.19, 8.66, 37.83], [1.8, 6.62, 36.65], [0.1, 8.73, 35.44], [3.49, 8.7, 35.45], [5.16, 10.71, 34.24], [1.76, 8.67, 33.01], [0.05, 6.67, 31.87], [3.59, 6.6, 32.13], [5.03, 8.6, 30.81], [1.79, 12.73, 54.64], [0.28, 10.7, 53.26], [3.31, 10.7, 53.26], [5.18, 12.73, 52.24], [1.8, 10.7, 50.81], [0.08, 12.74, 49.67], [3.51, 12.73, 49.68], [5.19, 14.77, 48.44], [1.8, 12.73, 47.26], [0.1, 10.7, 46.08], [3.49, 10.7, 46.08], [5.19, 12.73, 44.9], [1.8, 10.7, 43.72], [0.1, 12.73, 42.54], [3.49, 12.73, 42.54], [5.19, 14.77, 41.36], [1.8, 12.73, 40.18], [0.1, 10.7, 39.01], [3.49, 10.7, 39.01], [5.19, 12.73, 37.83], [1.8, 10.7, 36.65], [0.06, 12.73, 35.46], [3.5, 12.73, 35.44], [5.16, 14.76, 34.24], [1.74, 12.73, 33.11], [0.05, 10.75, 31.77], [3.4, 10.8, 31.77], [5.14, 12.73, 30.62]], "largest_force_eV_per_A": 0.06}, "notes_on_the_results": {"warnings": ["The joined cell has rearranged, moving an atom of Te in BaTe₂ by 1.5 Å, and another search could end elsewhere."]}, "run_times": ["structure search with the learned potential PET-MAD and D3 (224 atoms): 286 s on 16 vCPUs (AMD EPYC).", "r²SCAN+rVV10 potentials and edges of a bulk crystal in our DFT code, 2 runs (4 to 6 atoms): 6 to 13 s each on 16 vCPUs (AMD EPYC, Intel Xeon).", "HSE06 band edges of a bulk crystal in our DFT code, 2 runs (4 to 6 atoms): 14 to 25 s each on 16 vCPUs (AMD EPYC).", "r²SCAN+rVV10 relaxation of a slab in our DFT code (224 atoms): 859 s on 60 vCPUs (Intel Xeon).", "r²SCAN+rVV10 single point of a slab in our DFT code (224 atoms): 375 s on 60 vCPUs (Intel Xeon).", "r²SCAN+rVV10 relaxation of a slab in our DFT code, 2 runs (84 to 140 atoms): 203 to 1,416 s each on 16 vCPUs (Intel Xeon).", "r²SCAN+rVV10 single point of a slab in our DFT code, 2 runs (84 to 140 atoms): 80 to 349 s each on 16 vCPUs (Intel Xeon)."]}